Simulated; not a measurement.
{"series": "Adsorption of SiH(NMe2)3 on bare oxides", "what_changes": "the oxide", "about": "These values are gathered from the members' own records, and the series may have further members that aren't given here. A pair of members is compared in the methods that have both. The methods disagree on it if two put it in opposite orders, each by more than any stated margin, and it's otherwise too close to tell if one is within that margin. Signs are counted likewise. A percentage is null where the mean size is within the margin. Agreement between methods doesn't show that they're right.", "quantities": [{"quantity": "adsorption energy, in eV", "methods_and_checks": ["Plane-wave PAW DFT, with one adsorbate in a periodic slab's cell. A learned potential proposed the poses, r²SCAN+rVV10 relaxed the best, and the other functionals took its lowest structure, which they relaxed again on metals and left as it was elsewhere, so another form may be lower in them. Each value is for the lowest structure found in which the adsorbate stays whole, counted from the clean slab and the free adsorbate, and is negative for binding. A member that reacted in every start, or in effect in its lowest structure, is missing. Reactions weren't searched for and no barrier was calculated, so a member with no remark on a lower product may be only metastable too. Members can also differ in their cell, as each one's coverage shows, and unlike surfaces in their slab's thickness and in how fully they're ended."], "members": [{"member": "bare MgO(100)", "note": "0.7 per nm²; N partly bonded to the surface's Mg at 2.52 Å; its class is unchecked against measurements", "r²SCAN+rVV10": -0.89, "rev-vdW-DF2": -0.6, "RPBE-D3": -1.18, "HSE06-D3": -1.2, "ωB97M-V": -0.99}, {"member": "bare α-Al₂O₃(0001)", "note": "0.7 per nm²; N bonded to the surface's Al at 2.02 Å; its class is unchecked against measurements", "r²SCAN+rVV10": -2.47, "rev-vdW-DF2": -2.16, "RPBE-D3": -2.23, "HSE06-D3": -2.67, "ωB97M-V": -2.56}, {"member": "bare α-quartz SiO₂(0001), closed by siloxane bridges", "note": "0.7 per nm²; no bond to the surface; its class is unchecked against measurements", "r²SCAN+rVV10": -0.54, "rev-vdW-DF2": -0.47, "RPBE-D3": -0.56, "HSE06-D3": -0.64, "ωB97M-V": -0.61}, {"member": "bare anatase TiO₂(101)", "note": "0.9 per nm²; N bonded to the surface's Ti at 2.39 Å; the search also met a lower product of a reaction, at -1.94 eV in r²SCAN+rVV10; that product may have a partly filled band, so its energy may depend more than usual on the coverage; its class is unchecked against measurements; its own record has a doubt", "r²SCAN+rVV10": -1.49, "rev-vdW-DF2": -1.19, "RPBE-D3": -1.36, "HSE06-D3": -1.63, "ωB97M-V": -1.61}, {"member": "bare Cu₂O(111)", "note": "0.8 per nm²; N bonded to the surface's Cu at 1.96 Å; counted from another form of the clean slab, 0.12 eV below its first in r²SCAN+rVV10; the search also met a lower product of a reaction, at -2.85 eV in r²SCAN+rVV10; its class is unchecked against measurements", "r²SCAN+rVV10": -1.72, "rev-vdW-DF2": -1.4, "RPBE-D3": -1.9, "HSE06-D3": -1.85, "ωB97M-V": -1.84}, {"member": "bare wurtzite ZnO(10-10)", "note": "0.7 per nm²; Si bonded to the surface's O at 1.70 Å, with 1 Si–N bond much stretched; the search also met a lower product of a reaction, at -2.87 eV in r²SCAN+rVV10; its class is unchecked against measurements; its own record has a doubt", "r²SCAN+rVV10": -2.46, "rev-vdW-DF2": -2.03, "RPBE-D3": -2.49, "HSE06-D3": -2.42, "ωB97M-V": -2.53}, {"member": "bare β-Ga₂O₃(010)", "note": "0.7 per nm²; N bonded to the surface's Ga at 1.95 Å; counted from a metastable form of the clean slab; the search also met a lower product of a reaction, at -3.91 eV in r²SCAN+rVV10; its class is unchecked against measurements", "r²SCAN+rVV10": -3.38, "rev-vdW-DF2": -2.81, "RPBE-D3": -2.54, "HSE06-D3": -3.36, "ωB97M-V": -3.44}, {"member": "bare bixbyite Y₂O₃(111)", "note": "0.5 per nm²; N bonded to the surface's Y at 2.77 Å; the search also met a lower product of a reaction, at -2.56 eV in r²SCAN+rVV10; its class is unchecked against measurements", "r²SCAN+rVV10": -1.67, "rev-vdW-DF2": -1.41, "RPBE-D3": -1.47, "HSE06-D3": -1.88, "ωB97M-V": -1.81}, {"member": "bare monoclinic ZrO₂(-111)", "note": "0.8 per nm²; N bonded to the surface's Zr at 2.27 Å; its class is unchecked against measurements", "r²SCAN+rVV10": -1.88, "rev-vdW-DF2": -1.47, "RPBE-D3": -1.41, "HSE06-D3": -2.12, "ωB97M-V": -2.07}, {"member": "bare bixbyite In₂O₃(111)", "note": "0.6 per nm²; N bonded to the surface's In at 2.44 Å; the search also met a lower product of a reaction, at -3.98 eV in r²SCAN+rVV10; that product may have a partly filled band, so its energy may depend more than usual on the coverage; its class is unchecked against measurements; its own record has a doubt", "r²SCAN+rVV10": -1.76, "rev-vdW-DF2": -1.33, "RPBE-D3": -1.24, "HSE06-D3": -1.76, "ωB97M-V": -1.85}, {"member": "bare rutile SnO₂(110)", "note": "0.8 per nm²; N bonded to the surface's Sn at 2.40 Å; the search also met a lower product of a reaction, at -4.38 eV in r²SCAN+rVV10; that product may have a partly filled band, so its energy may depend more than usual on the coverage; its class is unchecked against measurements; its own record has a doubt", "r²SCAN+rVV10": -2.5, "rev-vdW-DF2": -1.99, "RPBE-D3": -1.72, "HSE06-D3": -2.5, "ωB97M-V": -2.74}, {"member": "bare hexagonal La₂O₃(0001)", "note": "0.8 per nm²; Si bonded to the surface's O at 1.67 Å; its class is unchecked against measurements", "r²SCAN+rVV10": -1.35, "rev-vdW-DF2": -0.98, "RPBE-D3": -0.91, "HSE06-D3": -1.8, "ωB97M-V": -1.46}, {"member": "bare monoclinic HfO₂(-111)", "note": "0.8 per nm²; H bonded to the surface's Hf at 1.99 Å; its class is unchecked against measurements", "r²SCAN+rVV10": -2.04, "rev-vdW-DF2": -1.56, "RPBE-D3": -1.52, "HSE06-D3": -2.24, "ωB97M-V": -2.16}], "agreement": {"margin": 0.05, "all methods": {"on_each_member's_sign": {"agree": 13, "disagree": 0}, "on_each_pair's_order": {"agree": 60, "disagree": 11, "too_close_to_tell": 7}}, "rev-vdW-DF2 against r²SCAN+rVV10": {"on_each_member's_sign": {"agree": 13, "disagree": 0}, "on_each_pair's_order": {"agree": 72, "disagree": 1, "too_close_to_tell": 5}, "mean_difference": 0.365, "mean_absolute_difference_as_percent_of_the_mean_size": 19.7, "mean_absolute_difference_in_changes_between_members_as_percent_of_their_mean_size": 17.2}, "RPBE-D3 against r²SCAN+rVV10": {"on_each_member's_sign": {"agree": 13, "disagree": 0}, "on_each_pair's_order": {"agree": 63, "disagree": 7, "too_close_to_tell": 8}, "mean_difference": 0.278, "mean_absolute_difference_as_percent_of_the_mean_size": 19.3, "mean_absolute_difference_in_changes_between_members_as_percent_of_their_mean_size": 48.9}, "HSE06-D3 against r²SCAN+rVV10": {"on_each_member's_sign": {"agree": 13, "disagree": 0}, "on_each_pair's_order": {"agree": 69, "disagree": 2, "too_close_to_tell": 7}, "mean_difference": -0.148, "mean_absolute_difference_as_percent_of_the_mean_size": 8.4, "mean_absolute_difference_in_changes_between_members_as_percent_of_their_mean_size": 19.3}, "ωB97M-V against r²SCAN+rVV10": {"on_each_member's_sign": {"agree": 13, "disagree": 0}, "on_each_pair's_order": {"agree": 72, "disagree": 0, "too_close_to_tell": 6}, "mean_difference": -0.117, "mean_absolute_difference_as_percent_of_the_mean_size": 6.3, "mean_absolute_difference_in_changes_between_members_as_percent_of_their_mean_size": 6.4}}}]}